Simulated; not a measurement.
{"formula": "Tl2MgSn2S6", "space_group": "C2/m", "property": "effective masses", "method": {"name": "r²SCAN+rVV10 without spin–orbit coupling or phonons, as the bare bands' conductivity masses, averaged over each edge's carriers at 300 K", "program": "The DFT code and BoltzTraP2 26.3.1", "known_error": "In our tests against HSE06 with spin–orbit coupling, r²SCAN's mean masses were 8% off for the electrons of 12 semiconductors and 13% off for the holes of nine, which were mostly too light."}, "notes": ["A carrier's mass is the harmonic mean over directions.", "The distance to the next band is the least at one k-point, among the states within 0.1 eV of the edge.", "Spin–orbit coupling on its heavy atoms can change the masses markedly.", "Coordinates of k are in the reciprocal axes of the conventional cell.", "The remaining notes are on the crystal's structure and ground state.", "Without spin–orbit coupling, a narrow gap in r²SCAN+rVV10 of a compound of Sb, Te, Hg or Tl can be too wide as well as too narrow."], "values": {"electron_mass_mₑ": 0.47, "electron_masses_by_direction_mₑ": {"at 16° from c": 0.35, "at 16° from the normal to the bc plane": 0.4, "along b": 1.0}, "electron_density_of_states_mass_mₑ": 0.98, "effective_density_of_conduction_states_at_300_K_per_cm3": 2.4e+19, "conduction_bottom_at": "zone-boundary point k = (0.5, 0.5, 0)", "distance_to_the_next_conduction_band_eV": 0.56, "hole_mass_mₑ": 0.48, "hole_masses_by_direction_mₑ": {"at 11° from the normal to the ab plane": 0.19, "along b": 1.6, "at 11° from a": 2.2}, "hole_density_of_states_mass_mₑ": 0.86, "effective_density_of_valence_states_at_300_K_per_cm3": 2e+19, "valence_top_at": "zone-boundary point k = (0, 0, 0.5)", "distance_to_the_next_valence_band_eV": 0.72}, "structure": {"cell": {"a": 6.469, "b": 11.167, "c": 7.813, "beta": 105.46}, "sites": [["Tl", "4g", 0, 0.1626, 0], ["Mg", "2c", 0, 0, 0.5], ["Sn", "4h", 0, 0.3327, 0.5], ["S", "4i", 0.2802, 0, 0.3116], ["S", "8j", 0.231, 0.1697, 0.6909]], "relaxed_in": "r²SCAN+rVV10", "starting_structure": "a guess, made by putting other elements into another crystal's structure, and relaxing or resizing it with learned potentials"}, "ground_state": {"method": "r²SCAN+rVV10", "program": "dft", "energy_above_hull_meV_per_atom": 0, "magnetic_order": "none"}, "run_times": {"this_property": ["r²SCAN+rVV10 single point with band energies, 6 runs (11 atoms, 36 k-points): from 8 s (bands at 63 k-points) to 13 s (bands at 320 k-points) on 16 vCPUs (AMD EPYC), summing to 60 s.", "BoltzTraP2, band interpolation and Boltzmann transport (11 atoms, 2 bands, 773 irreducible k-points): 23 s on 4 vCPUs (AMD EPYC).", "Together these used 18 vCPU-minutes."]}}